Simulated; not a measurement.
{"subject": "Diffusion of C along the coincidence interface of Cu(111) with Ti-terminated TiN(111)", "series": ["Solutes and the host's own atoms diffusing along the coincidence interface of Cu(111) with Ti-terminated TiN(111), in which the moving element changes", "Diffusion of C along interfaces of Cu (fcc), in which the liner or cap changes"], "method": "Plane-wave PAW r²SCAN, at a cutoff of 510 eV, with no spin–orbit coupling, zero-point energy, tunnelling or entropy. The periodic cell has 147 sites and one defect, 8.8 Å from its images. Its size is fixed, as are the atoms at its second interface, 14.7 Å away through the Cu and 9.6 Å on the other side. The perfect crystal's cell has 108 sites, and meshes that are about as dense. A learned potential proposed the defect's forms and the hops between them, some of several atoms at once, from 4.5 Å into the Cu, where heights are negative, to 1.0 Å beyond the interface. The guest wasn't tried on the sites of the TiN or inside that, where it may lie lower. An optimiser of ours then relaxed on r²SCAN's forces the forms that might be lowest, and the forms and saddles of the lowest routes, aiming at 0.03 eV/Å, on 6 k-points and with a Gaussian smearing of 0.25 eV. Those runs had no spin. Hops in which atoms pass from site to site in a ring round the cell were left out. Each relaxed hop was traced from end to end, in steps that move no atom by more than about 1 Å, so a short one may have no points but its ends and its top. No frequencies were calculated. Each energy is a single point on 35 k-points, with a search for lower electronic states, extrapolated from a smearing of 0.15 eV. There the program solves a few k-points and interpolates to the rest, and the search's trials take a coarser mesh. The other methods are such single points on r²SCAN's deciding structures, on 35 k-points, scaled to their own volume of Cu: PBEsol (480 eV, lengths × 0.9964) and RPBE (480 eV, lengths × 1.0269). Lengths, charges and moments are r²SCAN's. A route is a chain of hops that carries C on without end, at least partly along the named direction, and its migration barrier is its highest point over that defect's lowest form. Each activation energy counts from the lowest state in its own cell, so where the interface binds the mover it can have a higher one than the crystal and still carry more. An activation energy adds the cost of forming that defect from the lowest state of C in the same cell, with the host's atoms taken from or given to the perfect crystal. C was made to travel only as an interstitial.", "known_errors": "In random cases without a gap, a second search, twice as hard and on another potential, changed the easiest direction's value by 0.03 eV on average (2% of the mean value), and by over 0.1 eV in 4 of 32, and the other direction's by 0.02 eV on average (1% of the mean value), and by over 0.1 eV in 3 of 32. In tests, mostly of metals' grain boundaries, a new search in a cell of about twice the area changed the easiest direction's value by 0.15 eV on average (8% of the mean value), and by over 0.1 eV in 7 of 12, and the other direction's by 0.13 eV on average (6% of the mean value), and by over 0.1 eV in 3 of 11. One ordered boundary or interface at 0 K isn't a real one, which is more disordered and has many routes.", "lab_check": "This sort missed its lab check, of activation energies along wires' interfaces. Differences between liners or caps were off by 0.39 eV, or 128% of their measured size. Real liners and caps are often amorphous, and ours are crystals.", "clean_interface": {"method": "r²SCAN", "surface_cells_of_wire_and_partner": [4, 3], "angle_between_their_shortest_lattice_vectors_deg": 30.0, "wire_strain_percent": 0, "partner_principal_strains_percent": [-2.4, -2.4], "wire_thickness_A": 14.7, "partner_thickness_A": 9.6, "wire_atoms_in_a_full_layer": 12, "wire_atoms_added_at_the_interface": 0, "wires_outer_layers": [{"atoms": 12, "spacing_from_the_partners_first_layer_A": 2.27}], "pairs_across_the_interface": {"Cu-N": {"shortest_A": 3.52}, "Cu-Ti": {"shortest_A": 2.5, "within_3.5_A": {"pairs_per_nm2": 54.2, "mean_A": 2.87}}}, "work_of_separation_J_m2": 3.65, "work_of_parting_one_layer_within_the_wire_J_m2": 3.0, "found_by": "learned potentials' searches over translations and the number of the wire's atoms, with the lowest forms relaxed in r²SCAN. The orientation and termination were chosen, and the interface was kept sharp."}, "in_the_perfect_crystal": [{"defect": "C on a site", "searched": {"PET-MAD": {"starts": 5, "forms": 1}, "r²SCAN": {"forms": 1}}, "forms": [{"form": "A", "C": {"neighbours_A": {"Cu": [1.89, 1.89, 1.89, 1.89, 2.04]}, "next_atom_beyond_those_A": 2.96, "Voronoi_volume_A3": 9.7, "from_the_nearest_Cu_site_A": 1.55, "Bader_charge_e": -0.89}, "over_the_lowest_form_eV": {"r²SCAN": 0.0}}], "lowest_form_over_the_lowest_state_of_C_here_eV": {"r²SCAN": 1.0, "PBEsol": 1.09, "RPBE": 0.93}}, {"defect": "C as an interstitial", "searched": {"PET-MAD": {"starts": 19, "forms": 1, "paths": 3}, "r²SCAN": {"forms": 1, "paths": 1}}, "forms": [{"form": "A", "C": {"neighbours_A": {"Cu": [1.9, 1.91, 1.91, 1.91, 1.91, 1.91]}, "next_atom_beyond_those_A": 3.13, "Voronoi_volume_A3": 6.9, "Bader_charge_e": -1.01}, "over_the_lowest_form_eV": {"r²SCAN": 0.0}}], "lowest_form_over_the_lowest_state_of_C_here_eV": {"r²SCAN": 0.0, "PBEsol": 0.0, "RPBE": 0.0}, "main_hops": [{"hop": 1, "between_forms": ["A", "A"], "atoms_that_move_A": [["C", 2.53]], "C_at_the_top": {"neighbours_A": {"Cu": [1.78, 1.78, 2.07, 2.07, 2.08, 2.08]}, "next_atom_beyond_those_A": 2.88, "Voronoi_volume_A3": 7.6, "Bader_charge_e": -0.94}, "top_over_its_two_ends_eV": {"r²SCAN": [1.16, 1.16]}, "top_over_the_lowest_form_eV": {"r²SCAN": 1.16}}], "lowest_route_in_any_direction": {"hops_in_a_repeat": 1, "repeat_A": 2.53, "highest_hop": 1, "migration_barrier_eV": {"r²SCAN": 1.16, "PBEsol": 1.2, "RPBE": 1.06}}}], "at_the_interface": [{"defect": "C on a site", "searched": {"PET-MAD": {"starts": 20, "forms": 7}, "r²SCAN": {"forms": 2}}, "forms": [{"form": "A", "C": {"height_A": -0.22, "neighbours_A": {"Cu": [1.89, 2.0, 2.38], "Ti": [2.03, 2.08, 2.21]}, "next_atom_beyond_those_A": 2.96, "Voronoi_volume_A3": 10.0, "from_the_nearest_Cu_site_A": 1.66, "Bader_charge_e": -1.46}, "over_the_lowest_form_eV": {"r²SCAN": 0.0}}], "lowest_form_over_the_lowest_state_of_C_here_eV": {"r²SCAN": 1.03, "PBEsol": 1.14, "RPBE": 1.04}}, {"defect": "C as an interstitial", "searched": {"PET-MAD": {"starts": 65, "forms": 9, "paths": 68}, "r²SCAN": {"forms": 4, "paths": 6, "further_tops_looked_at": 3}}, "forms": [{"form": "A", "C": {"height_A": -0.14, "neighbours_A": {"Cu": [1.94, 1.94, 1.94], "Ti": [2.09, 2.09, 2.09]}, "next_atom_beyond_those_A": 2.97, "Voronoi_volume_A3": 8.3, "Bader_charge_e": -1.49}, "over_the_lowest_form_eV": {"r²SCAN": 0.0}}, {"form": "B", "C": {"height_A": -0.13, "neighbours_A": {"Cu": [1.93, 1.94, 1.94], "Ti": [2.08, 2.09, 2.09]}, "next_atom_beyond_those_A": 2.97, "Voronoi_volume_A3": 8.3, "Bader_charge_e": -1.5}, "over_the_lowest_form_eV": {"r²SCAN": 0.04}}, {"form": "C", "C": {"height_A": -0.18, "neighbours_A": {"Cu": [1.87, 1.95, 1.98], "Ti": [2.0, 2.12, 2.28]}, "next_atom_beyond_those_A": 2.61, "Voronoi_volume_A3": 8.4, "Bader_charge_e": -1.45}, "atoms_between_sites": ["C", "Cu"], "host_atoms_well_off_their_sites": 1, "over_the_lowest_form_eV": {"r²SCAN": 0.76}}, {"form": "D", "C": {"height_A": -0.18, "neighbours_A": {"Cu": [1.87, 1.94, 1.98], "Ti": [2.0, 2.09, 2.31]}, "next_atom_beyond_those_A": 2.61, "Voronoi_volume_A3": 8.4, "Bader_charge_e": -1.45}, "atoms_between_sites": ["C", "Cu"], "over_the_lowest_form_eV": {"r²SCAN": 0.8}}], "lowest_form_over_the_lowest_state_of_C_here_eV": {"r²SCAN": 0.0, "PBEsol": 0.0, "RPBE": 0.0}, "main_hops": [{"hop": 1, "between_forms": ["C", "B"], "atoms_that_move_A": [["C", 1.44]], "C_at_the_top": {"height_A": -0.22, "neighbours_A": {"Cu": [1.86, 1.94, 2.06], "Ti": [1.98, 2.07]}, "next_atom_beyond_those_A": 2.62, "Voronoi_volume_A3": 8.6, "Bader_charge_e": -1.41}, "top_over_its_two_ends_eV": {"r²SCAN": [0.01, 0.74]}, "top_over_the_lowest_form_eV": {"r²SCAN": 0.77}}, {"hop": 2, "between_forms": ["D", "A"], "atoms_that_move_A": [["C", 1.4]], "C_at_the_top": {"height_A": -0.18, "neighbours_A": {"Cu": [1.87, 1.94, 1.98], "Ti": [2.0, 2.09, 2.31]}, "next_atom_beyond_those_A": 2.61, "Voronoi_volume_A3": 8.4, "Bader_charge_e": -1.45}, "top": "Its higher end, as no barrier was found between the two.", "top_over_its_two_ends_eV": {"r²SCAN": [0.0, 0.8]}, "top_over_the_lowest_form_eV": {"r²SCAN": 0.8}}, {"hop": 3, "between_forms": ["C", "D"], "atoms_that_move_A": [["Cu", 1.11], ["Cu", 0.84]], "Cu_at_the_top": {"height_A": -1.51, "neighbours_A": {"C": [1.88]}, "next_atom_beyond_those_A": 2.32, "Voronoi_volume_A3": 10.6, "Bader_charge_e": 0.06}, "top_over_its_two_ends_eV": {"r²SCAN": [0.21, 0.17]}, "top_over_the_lowest_form_eV": {"r²SCAN": 0.97}}], "lowest_route_along_[-101]": {"hops_in_a_repeat": 6, "repeat_A": {"[-101]": 2.53, "[1-21]": 4.38}, "highest_hop": 3, "migration_barrier_eV": {"r²SCAN": 0.97, "PBEsol": 0.88, "RPBE": 0.84}}, "lowest_route_along_[1-21]": {"hops_in_a_repeat": 6, "repeat_A": {"[-101]": 2.53, "[1-21]": 4.38}, "highest_hop": 3, "migration_barrier_eV": {"r²SCAN": 0.97, "PBEsol": 0.88, "RPBE": 0.84}}}], "result": {"in the perfect crystal": {"carried_in_r²SCAN_by": "C as an interstitial", "activation_energy_eV": {"r²SCAN": 1.16, "PBEsol": 1.2, "RPBE": 1.06}}, "along [-101]": {"carried_in_r²SCAN_by": "C as an interstitial", "activation_energy_eV": {"r²SCAN": 0.97, "PBEsol": 0.88, "RPBE": 0.84}}, "along [1-21]": {"carried_in_r²SCAN_by": "C as an interstitial", "activation_energy_eV": {"r²SCAN": 0.97, "PBEsol": 0.88, "RPBE": 0.84}}, "segregation_energy_eV_negative_if_bound": {"r²SCAN": -2.34, "PBEsol": -2.19, "RPBE": -2.19}, "easiest_top_over_the_lowest_state_in_the_perfect_crystal_eV": {"r²SCAN": -1.37, "PBEsol": -1.31, "RPBE": -1.34}, "easiest_direction_less_the_perfect_crystal_eV": {"r²SCAN": -0.19, "PBEsol": -0.32, "RPBE": -0.22}, "agreement": "The methods agree on the sign. In r²SCAN, PBEsol and RPBE the activation energy is lower along the interface. They span 0.13 eV, or 41% of the largest.", "with_the_segregation_energy_counted": {"about": "That difference plus the segregation energy is the change in the activation energy of the flux of C, while it's dilute and in equilibrium with the perfect crystal. A strongly bound one soon fills its sites, and then gains less.", "easiest_direction_less_the_perfect_crystal_eV": {"r²SCAN": -2.53, "PBEsol": -2.51, "RPBE": -2.4}, "agreement": "The methods agree on the sign. In r²SCAN, PBEsol and RPBE that flux has a lower activation energy along the interface. They span 0.13 eV, or 5% of the largest."}, "log10_rates": {"about": "The common logarithm of (kT/h) exp(−E/kT), per second, with that activation energy as E. The prefactor is assumed, and entropies and correlation are left out, so it may be off by a few powers of ten.", "at_100_C": {"easiest direction": {"r²SCAN": -0.2, "PBEsol": 1.0, "RPBE": 1.5, "spread": 1.7}, "perfect crystal": {"r²SCAN": -2.8, "PBEsol": -3.3, "RPBE": -1.4, "spread": 1.9}}, "at_400_C": {"easiest direction": {"r²SCAN": 5.9, "PBEsol": 6.6, "RPBE": 6.9, "spread": 1.0}, "perfect crystal": {"r²SCAN": 4.5, "PBEsol": 4.2, "RPBE": 5.2, "spread": 1.0}}}}, "structures": {"of": "C as an interstitial, at the interface, relaxed in r²SCAN", "cell_A": [[7.5849, 4.3791, 0.0], [-7.5849, 4.3791, 0.0], [0.0, 0.0, 24.2582]], "interface_at_z_A": 12.13, "symbols": "Cu Cu Cu Cu N N N Ti Ti Ti Cu Cu Cu Cu N N N Ti Ti Ti Cu Cu Cu Cu N N N Ti Ti Ti Cu Cu Cu Cu Cu Cu Cu Cu Cu Cu Cu Cu Cu Cu Cu Cu Cu Cu Cu Cu Cu Cu Cu Cu Ti Ti Ti N N N Ti Ti Ti N N N Ti Ti Ti Cu Cu Cu Cu Cu Cu Cu Cu Cu Cu Cu Cu Cu Cu Cu Cu Cu Cu Cu Cu Cu Cu Cu Cu Ti Ti Ti N N N Ti Ti Ti N N N Ti Ti Ti Cu Cu Cu Cu Cu Cu Cu Cu Cu Cu Cu Cu Cu Cu Cu Cu Cu Cu Cu Cu Cu Cu Cu Cu Ti Ti Ti N N N Ti Ti Ti N N N Ti Ti Ti C", "lowest_form_A": [[0.97, 2.94, 22.84], [2.03, 0.63, 22.84], [4.56, 0.86, 22.84], [-1.7, 2.94, 22.77], [-1.7, 2.94, 19.38], [0.83, 1.48, 19.42], [3.36, 0.02, 19.42], [2.54, 1.51, 20.56], [-2.52, 4.37, 20.56], [-0.04, 2.94, 20.56], [-1.56, 7.32, 22.84], [-0.5, 5.01, 22.84], [2.03, 5.24, 22.84], [-4.22, 7.32, 22.77], [-4.22, 7.32, 19.38], [-1.7, 5.86, 19.42], [0.83, 4.4, 19.42], [0.01, 5.89, 20.56], [-5.05, 8.75, 20.56], [-2.57, 7.32, 20.56], [3.5, 7.32, 22.84], [4.56, 5.01, 22.84], [7.08, 5.24, 22.84], [0.83, 7.32, 22.77], [0.83, 7.32, 19.38], [3.36, 5.86, 19.42], [5.89, 4.4, 19.42], [5.06, 5.89, 20.56], [0.01, 8.75, 20.56], [2.49, 7.32, 20.56], [2.12, 2.19, 0.65], [3.36, 0.02, 0.65], [0.8, 0.01, 0.65], [-0.42, 2.24, 0.65], [3.37, 1.48, 2.71], [2.1, 3.66, 2.7], [-0.43, 3.67, 2.7], [0.84, 1.48, 2.7], [-0.43, 0.75, 4.76], [-1.69, 2.94, 4.76], [0.84, 2.94, 4.75], [2.1, 0.75, 4.77], [0.85, 0.01, 6.82], [-0.42, 2.2, 6.81], [2.1, 2.21, 6.81], [3.37, 0.02, 6.85], [-0.42, 3.63, 8.86], [0.84, 1.44, 8.86], [3.31, 1.49, 8.9], [2.12, 3.7, 8.86], [0.98, 2.82, 10.88], [2.05, 0.61, 10.98], [-0.49, 0.83, 10.95], [-1.7, 2.9, 11.03], [2.55, 1.48, 13.28], [-2.55, 4.37, 13.28], [-0.03, 2.98, 13.25], [-0.85, 1.46, 14.42], [1.68, 0.03, 14.43], [1.67, 2.93, 14.44], [3.36, 0.02, 15.65], [-1.7, 2.93, 15.65], [0.83, 1.47, 15.64], [-0.01, 0.02, 16.92], [-0.01, 2.94, 16.92], [2.52, 1.48, 16.92], [1.67, 2.94, 18.19], [-0.85, 1.48, 18.18], [1.68, 0.02, 18.18], [-0.41, 6.56, 0.65], [0.83, 4.4, 0.65], [-1.72, 4.39, 0.65], [-2.95, 6.62, 0.65], [0.84, 5.86, 2.7], [-0.44, 8.04, 2.71], [-2.96, 8.05, 2.7], [-1.7, 5.86, 2.7], [-2.96, 5.13, 4.77], [-4.22, 7.32, 4.76], [-1.7, 7.32, 4.76], [-0.43, 5.13, 4.75], [-1.68, 4.4, 6.81], [-2.97, 6.59, 6.82], [-0.44, 6.59, 6.81], [0.84, 4.4, 6.8], [-2.95, 8.03, 8.88], [-1.72, 5.87, 8.86], [0.8, 5.87, 8.86], [-0.41, 8.06, 8.88], [-1.59, 7.33, 10.95], [-0.61, 5.06, 10.88], [-3.05, 5.24, 10.98], [-4.18, 7.33, 11.03], [0.04, 5.85, 13.25], [-5.09, 8.74, 13.26], [-2.57, 7.32, 13.26], [-3.37, 5.85, 14.43], [-0.85, 4.41, 14.44], [-0.87, 7.33, 14.42], [0.84, 4.4, 15.66], [-4.21, 7.32, 15.65], [-1.7, 5.86, 15.64], [-2.53, 4.4, 16.92], [-2.54, 7.32, 16.92], [-0.01, 5.86, 16.92], [-0.86, 7.32, 18.19], [-3.38, 5.85, 18.18], [-0.85, 4.4, 18.19], [4.65, 6.57, 0.65], [5.89, 4.4, 0.65], [3.33, 4.39, 0.65], [2.11, 6.62, 0.65], [5.9, 5.86, 2.7], [4.62, 8.04, 2.71], [2.1, 8.05, 2.71], [3.36, 5.86, 2.7], [2.1, 5.13, 4.75], [0.83, 7.32, 4.76], [3.36, 7.32, 4.77], [4.63, 5.13, 4.76], [3.37, 4.41, 6.81], [2.1, 6.58, 6.81], [4.64, 6.6, 6.82], [5.89, 4.4, 6.82], [2.12, 7.99, 8.9], [3.39, 5.88, 8.86], [5.88, 5.86, 8.88], [4.67, 8.09, 8.9], [3.51, 7.34, 10.98], [4.6, 5.03, 10.95], [2.14, 5.32, 10.88], [0.81, 7.34, 11.03], [5.07, 5.89, 13.26], [0.01, 8.74, 13.26], [2.5, 7.34, 13.28], [1.69, 5.85, 14.44], [4.22, 4.41, 14.42], [4.2, 7.31, 14.43], [5.89, 4.4, 15.64], [0.83, 7.32, 15.65], [3.37, 5.86, 15.64], [2.52, 4.4, 16.92], [2.52, 7.32, 16.92], [5.05, 5.86, 16.92], [4.2, 7.32, 18.18], [1.68, 5.85, 18.19], [4.21, 4.4, 18.18], [0.84, 4.4, 11.98]], "top_of_the_easiest_route_A": [[0.97, 2.94, 22.84], [2.03, 0.63, 22.84], [4.56, 0.86, 22.84], [-1.7, 2.94, 22.77], [-1.7, 2.94, 19.38], [0.83, 1.48, 19.42], [3.36, 0.02, 19.42], [2.54, 1.51, 20.56], [-2.52, 4.37, 20.56], [-0.04, 2.94, 20.56], [-1.56, 7.32, 22.84], [-0.5, 5.01, 22.84], [2.03, 5.24, 22.84], [-4.22, 7.32, 22.77], [-4.22, 7.32, 19.38], [-1.7, 5.86, 19.42], [0.83, 4.4, 19.42], [0.01, 5.89, 20.56], [-5.05, 8.75, 20.56], [-2.57, 7.32, 20.56], [3.5, 7.32, 22.84], [4.56, 5.01, 22.84], [7.08, 5.24, 22.84], [0.83, 7.32, 22.77], [0.83, 7.32, 19.38], [3.36, 5.86, 19.42], [5.89, 4.4, 19.42], [5.06, 5.89, 20.56], [0.01, 8.75, 20.56], [2.49, 7.32, 20.56], [2.15, 2.24, 0.64], [3.39, 0.07, 0.64], [0.83, 0.06, 0.64], [-0.39, 2.29, 0.64], [3.43, 1.57, 2.69], [2.15, 3.76, 2.7], [-0.38, 3.76, 2.7], [0.89, 1.57, 2.68], [-0.35, 0.89, 4.74], [-1.62, 3.08, 4.75], [0.91, 3.08, 4.74], [2.18, 0.89, 4.73], [0.94, 0.2, 6.78], [-0.35, 2.4, 6.78], [2.22, 2.4, 6.77], [3.48, 0.19, 6.79], [-0.32, 3.85, 8.87], [0.94, 1.74, 8.76], [3.56, 1.74, 8.74], [2.26, 3.88, 8.9], [1.05, 3.32, 10.99], [2.31, 1.2, 10.62], [-0.21, 1.11, 10.98], [-1.6, 3.14, 11.06], [2.5, 1.43, 13.21], [-2.54, 4.36, 13.28], [-0.04, 2.92, 13.28], [-0.86, 1.46, 14.43], [1.67, 0.0, 14.54], [1.65, 2.91, 14.43], [3.37, 0.0, 15.66], [-1.71, 2.92, 15.65], [0.82, 1.48, 15.66], [-0.02, 0.01, 16.93], [-0.02, 2.93, 16.92], [2.52, 1.47, 16.92], [1.67, 2.94, 18.19], [-0.85, 1.47, 18.19], [1.68, 0.02, 18.19], [-0.38, 6.62, 0.64], [0.86, 4.45, 0.65], [-1.7, 4.44, 0.65], [-2.92, 6.67, 0.64], [0.89, 5.95, 2.7], [-0.38, 8.14, 2.69], [-2.9, 8.15, 2.69], [-1.64, 5.95, 2.69], [-2.87, 5.26, 4.75], [-4.13, 7.46, 4.74], [-1.6, 7.46, 4.74], [-0.35, 5.26, 4.76], [-1.59, 4.59, 6.83], [-2.82, 6.79, 6.76], [-0.31, 6.77, 6.8], [0.94, 4.56, 6.82], [-2.82, 8.26, 8.87], [-1.54, 6.11, 8.87], [0.96, 6.04, 8.87], [-0.29, 8.29, 8.86], [-1.5, 7.67, 10.98], [-0.38, 5.28, 10.9], [-2.8, 5.53, 10.98], [-4.05, 7.64, 11.06], [-0.01, 5.85, 13.28], [-5.09, 8.73, 13.27], [-2.56, 7.27, 13.27], [-3.39, 5.82, 14.43], [-0.86, 4.38, 14.42], [-0.87, 7.28, 14.44], [0.83, 4.38, 15.65], [-4.24, 7.29, 15.63], [-1.7, 5.84, 15.65], [-2.54, 4.39, 16.92], [-2.55, 7.31, 16.92], [-0.02, 5.84, 16.93], [-0.86, 7.31, 18.19], [-3.38, 5.85, 18.19], [-0.85, 4.4, 18.18], [4.68, 6.62, 0.64], [5.92, 4.45, 0.65], [3.36, 4.44, 0.65], [2.13, 6.66, 0.64], [5.95, 5.95, 2.7], [4.67, 8.14, 2.7], [2.15, 8.14, 2.69], [3.42, 5.95, 2.7], [2.18, 5.26, 4.76], [0.92, 7.45, 4.74], [3.44, 7.45, 4.75], [4.71, 5.27, 4.76], [3.48, 4.58, 6.82], [2.2, 6.76, 6.81], [4.73, 6.78, 6.83], [6.0, 4.59, 6.81], [2.22, 8.26, 8.83], [3.48, 6.11, 8.87], [6.02, 6.08, 8.88], [4.76, 8.3, 8.92], [3.52, 7.71, 11.01], [4.73, 5.36, 10.87], [2.26, 5.48, 11.0], [0.87, 7.41, 10.93], [5.06, 5.87, 13.25], [0.01, 8.73, 13.3], [2.46, 7.32, 13.3], [1.66, 5.82, 14.44], [4.2, 4.38, 14.4], [4.19, 7.3, 14.43], [5.88, 4.38, 15.64], [0.81, 7.28, 15.68], [3.35, 5.84, 15.64], [2.52, 4.38, 16.92], [2.52, 7.3, 16.93], [5.04, 5.85, 16.92], [4.2, 7.31, 18.19], [1.68, 5.85, 18.19], [4.2, 4.4, 18.18], [1.66, 0.04, 11.94]]}, "run_times": ["search for forms and paths on the learned potential PET-MAD, 18 runs (108 to 148 atoms): 2 to 1,191 s each on 8 vCPUs (AMD EPYC, Intel Xeon).", "search for forms and paths on the learned potential PET-MAD (148 atoms): 1,268 s on 16 vCPUs (AMD EPYC).", "r²SCAN relaxations of forms, paths and saddles in the DFT code, 18 runs (108 to 148 atoms): 224 to 5,395 s each on 8 vCPUs (AMD EPYC, AMD EPYC 9755, Intel Xeon).", "r²SCAN single point, with a search for lower electronic states, in the DFT code, 8 runs (108 to 148 atoms): 42 to 66 s each on one H100.", "PBEsol stresses of the perfect crystal, for its lattice, in the DFT code (1 atoms): 4 s on 16 vCPUs (AMD EPYC).", "PBEsol single point, with a search for lower electronic states, in the DFT code, 5 runs (108 to 148 atoms): 26 to 35 s each on one H100.", "RPBE stresses of the perfect crystal, for its lattice, in the DFT code (1 atoms): 5 s on 16 vCPUs (AMD EPYC).", "RPBE single point, with a search for lower electronic states, in the DFT code, 5 runs (108 to 148 atoms): 26 to 39 s each on one H100.", "r²SCAN single point, with a search for lower electronic states, in the DFT code (147 atoms): 46 s on one H200.", "PBEsol single point, with a search for lower electronic states, in the DFT code (147 atoms): 26 s on one H200.", "RPBE single point, with a search for lower electronic states, in the DFT code (147 atoms): 28 s on one H200.", "r²SCAN single point, with a search for lower electronic states, in the DFT code, 3 runs (108 to 109 atoms): 640 to 824 s each on 16 vCPUs (Intel Xeon, Intel Xeon 6975P-C).", "PBEsol single point, with a search for lower electronic states, in the DFT code, 3 runs (108 to 109 atoms): 385 to 488 s each on 16 vCPUs (Intel Xeon).", "RPBE single point, with a search for lower electronic states, in the DFT code, 3 runs (108 to 109 atoms): 516 to 832 s each on 16 vCPUs (AMD EPYC 9755, Intel Xeon)."]}